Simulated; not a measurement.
{"series": "Adsorption of Hhfac on β-Si₃N₄(0001)", "what_changes": "how the surface is ended", "about": "These values are gathered from the members' own records, and the series may have further members that aren't given here. A pair of members is compared in the methods that have both. The methods disagree on it if two put it in opposite orders, each by more than any stated margin, and it's otherwise too close to tell if one is within that margin. Signs are counted likewise. A percentage is null where the mean size is within the margin. Agreement between methods doesn't show that they're right.", "quantities": [{"quantity": "adsorption energy, in eV", "methods_and_checks": ["Plane-wave PAW DFT, with one adsorbate in a periodic slab's cell. A learned potential proposed the poses, r²SCAN+rVV10 relaxed the best, and the other functionals took its lowest structure, which they relaxed again on metals and left as it was elsewhere, so another form may be lower in them. Each value is for the lowest structure found in which the adsorbate stays whole, counted from the clean slab and the free adsorbate, and is negative for binding. A member that reacted in every start, or in effect in its lowest structure, is missing. Reactions weren't searched for and no barrier was calculated, so a member with no remark on a lower product may be only metastable too. Members can also differ in their cell, as each one's coverage shows, and unlike surfaces in their slab's thickness and in how fully they're ended."], "members": [{"member": "bare β-Si₃N₄(0001)", "note": "0.7 per nm²; O bonded to the surface's Si at 1.71 Å; counted from a metastable form of the clean slab; the search also met a lower product of a reaction, at -8.07 eV in r²SCAN+rVV10; its class is unchecked against measurements", "r²SCAN+rVV10": -5.95, "rev-vdW-DF2": -5.33, "RPBE-D3": -4.59, "HSE06-D3": -6.19, "ωB97M-V": -6.35}, {"member": "β-Si₃N₄(0001) with 6.0 F and 6.0 NH per nm²", "note": "0.7 per nm²; hydrogen-bonded; its class is unchecked against measurements", "r²SCAN+rVV10": -0.64, "rev-vdW-DF2": -0.48, "RPBE-D3": -0.43, "HSE06-D3": -0.51, "ωB97M-V": -0.63}, {"member": "β-Si₃N₄(0001) with 6.0 NH₂ and 6.0 NH per nm²", "note": "0.7 per nm²; C bonded to the surface's N at 1.55 Å, hydrogen-bonded; the search also met a lower product of a reaction, at -1.30 eV in r²SCAN+rVV10; its class is unchecked against measurements", "r²SCAN+rVV10": -0.63, "rev-vdW-DF2": -0.45, "RPBE-D3": -0.29, "HSE06-D3": -0.62, "ωB97M-V": -0.63}, {"member": "β-Si₃N₄(0001) with 6.0 OH and 6.0 NH per nm²", "note": "0.7 per nm²; hydrogen-bonded; counted from a metastable form of the clean slab; its class is unchecked against measurements", "r²SCAN+rVV10": -0.77, "rev-vdW-DF2": -0.58, "RPBE-D3": -0.53, "HSE06-D3": -0.63, "ωB97M-V": -0.82}], "agreement": {"margin": 0.05, "all methods": {"on_each_member's_sign": {"agree": 4, "disagree": 0}, "on_each_pair's_order": {"agree": 4, "disagree": 1, "too_close_to_tell": 1}}, "rev-vdW-DF2 against r²SCAN+rVV10": {"on_each_member's_sign": {"agree": 4, "disagree": 0}, "on_each_pair's_order": {"agree": 5, "disagree": 0, "too_close_to_tell": 1}, "mean_difference": 0.288, "mean_absolute_difference_as_percent_of_the_mean_size": 14.4, "mean_absolute_difference_in_changes_between_members_as_percent_of_their_mean_size": 8.6}, "RPBE-D3 against r²SCAN+rVV10": {"on_each_member's_sign": {"agree": 4, "disagree": 0}, "on_each_pair's_order": {"agree": 5, "disagree": 0, "too_close_to_tell": 1}, "mean_difference": 0.538, "mean_absolute_difference_as_percent_of_the_mean_size": 26.9, "mean_absolute_difference_in_changes_between_members_as_percent_of_their_mean_size": 22.1}, "HSE06-D3 against r²SCAN+rVV10": {"on_each_member's_sign": {"agree": 4, "disagree": 0}, "on_each_pair's_order": {"agree": 4, "disagree": 0, "too_close_to_tell": 2}, "mean_difference": 0.01, "mean_absolute_difference_as_percent_of_the_mean_size": 6.5, "mean_absolute_difference_in_changes_between_members_as_percent_of_their_mean_size": 7.8}, "ωB97M-V against r²SCAN+rVV10": {"on_each_member's_sign": {"agree": 4, "disagree": 0}, "on_each_pair's_order": {"agree": 5, "disagree": 0, "too_close_to_tell": 1}, "mean_difference": -0.11, "mean_absolute_difference_as_percent_of_the_mean_size": 5.8, "mean_absolute_difference_in_changes_between_members_as_percent_of_their_mean_size": 8.0}}}]}